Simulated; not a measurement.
{"series": "Reactions with BH3 in the gas: exchange of ligands, by its B–H, at a precursor's C2H5", "what_changes": "the precursor, which may be a fragment of one or the product of its earlier exchanges, and may never have been made", "about": "These values are gathered from the members' own records, and the series may have further members that aren't given here. A pair of members is compared in the methods that have both. The methods disagree on it if two put it in opposite orders, each by more than any stated margin, and it's otherwise too close to tell if one is within that margin. Signs are counted likewise. A percentage is null where the mean size is within the margin. Agreement between methods doesn't show that they're right.", "quantities": [{"quantity": "the reaction's enthalpy at 298 K, in kJ/mol", "methods_and_checks": ["Single points in def2-TZVPD in PySCF, on ωB97X-D3(BJ) structures (or in a few cases ωB97X-V's) that the learned potential OrbMol-v2 proposed, with harmonic thermal terms. Each is one reaction of free molecules in the gas, which was listed by rule, and the pair may react faster in another way. Against measurements on small molecules, ωB97M-V missed three of our five marks. Its reaction enthalpies are off by 7 kJ/mol on average (8%) in 27 cases with no transition metal, which passed, and by 20 (24%) in 14 with one, which missed. Its 16 rates of abstraction are off threefold on average, which passed. Its 12 other rates are off twentyfold, and their changes between like cases by 106%, which missed. The worst are its only two of transition metals: Ti(NMe2)4 with NH3 is ten million times too slow, for no known reason, and Fe(CO)4 with H2, which changes spin, 20,000 times too fast. Its 20 activation energies are off by 7 kJ/mol (42%), which missed. In that order CCSD(T), which lacks that Ti case, is off by 6%, 16%, elevenfold, eightfold and 21%. Four more cases have no calculated rate. Nearly all the rates are of silanes and germanes, and none is of Mo, W, Ru, Rh or Ir, nor of an exchange between centres, a silylation, an addition to an oxo or a transfer of O."], "members": [{"member": "Al(C2H5)3 + BH3 → AlH(C2H5)2 + BH2CH2CH3", "note": "Its own record has doubts.", "ωB97M-V": -21.4, "PW6B95-D3(BJ)": -22.5, "PBE0-D3(BJ)": -23.8, "r²SCAN-D4": -23.0}, {"member": "AlH(C2H5)2 + BH3 → AlH2(C2H5) + BH2CH2CH3", "note": "Its own record has doubts.", "ωB97M-V": -21.5, "PW6B95-D3(BJ)": -22.2, "PBE0-D3(BJ)": -23.6, "r²SCAN-D4": -22.8}, {"member": "AlH2(C2H5) + BH3 → AlH3 + BH2CH2CH3", "note": "Its own record has doubts.", "ωB97M-V": -21.6, "PW6B95-D3(BJ)": -21.9, "PBE0-D3(BJ)": -23.4, "r²SCAN-D4": -22.6}, {"member": "Ga(C2H5)3 + BH3 → GaH(C2H5)2 + BH2CH2CH3", "ωB97M-V": -31.1, "PW6B95-D3(BJ)": -31.9, "PBE0-D3(BJ)": -33.4, "r²SCAN-D4": -33.2}, {"member": "GaH(C2H5)2 + BH3 → GaH2(C2H5) + BH2CH2CH3", "ωB97M-V": -30.9, "PW6B95-D3(BJ)": -31.1, "PBE0-D3(BJ)": -32.9, "r²SCAN-D4": -32.5}, {"member": "GaH2(C2H5) + BH3 → GaH3 + BH2CH2CH3", "ωB97M-V": -30.3, "PW6B95-D3(BJ)": -29.9, "PBE0-D3(BJ)": -31.8, "r²SCAN-D4": -31.5}, {"member": "Ru(C2H5)Cp(CO)2 + BH3 → RuHCp(CO)2 + BH2CH2CH3 (Cp is cyclopentadienyl, C5H5)", "note": "Its own record has doubts.", "ωB97M-V": -81.9, "PW6B95-D3(BJ)": -79.6, "PBE0-D3(BJ)": -84.3, "r²SCAN-D4": -80.8}, {"member": "Zn(C2H5)2 + BH3 → ZnH(C2H5) + BH2CH2CH3", "ωB97M-V": -43.0, "PW6B95-D3(BJ)": -41.0, "PBE0-D3(BJ)": -43.3, "r²SCAN-D4": -42.8}], "agreement": {"margin": 4.0, "all methods": {"on_each_member's_sign": {"agree": 8, "disagree": 0}, "on_each_pair's_order": {"agree": 22, "disagree": 0, "too_close_to_tell": 6}}, "PW6B95-D3(BJ) against ωB97M-V": {"on_each_member's_sign": {"agree": 8, "disagree": 0}, "on_each_pair's_order": {"agree": 22, "disagree": 0, "too_close_to_tell": 6}, "mean_difference": 0.2, "mean_absolute_difference_as_percent_of_the_mean_size": 2.8, "mean_absolute_difference_in_changes_between_members_as_percent_of_their_mean_size": 7.4}, "PBE0-D3(BJ) against ωB97M-V": {"on_each_member's_sign": {"agree": 8, "disagree": 0}, "on_each_pair's_order": {"agree": 22, "disagree": 0, "too_close_to_tell": 6}, "mean_difference": -1.85, "mean_absolute_difference_as_percent_of_the_mean_size": 5.3, "mean_absolute_difference_in_changes_between_members_as_percent_of_their_mean_size": 3.7}, "r²SCAN-D4 against ωB97M-V": {"on_each_member's_sign": {"agree": 8, "disagree": 0}, "on_each_pair's_order": {"agree": 22, "disagree": 0, "too_close_to_tell": 6}, "mean_difference": -0.937, "mean_absolute_difference_as_percent_of_the_mean_size": 3.6, "mean_absolute_difference_in_changes_between_members_as_percent_of_their_mean_size": 5.9}}}]}